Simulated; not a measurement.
{"formula": "Ru2OF5", "space_group": "P3_121", "property": "magnetic ground state among collinear orders", "method": {"name": "r²SCAN", "program": "dft", "known_error": "On insulators without a U in our tests, it told rightly whether a magnet has a net moment or is an antiferromagnet in 124 of 135, missed measured ordered moments by 0.4 μB on average, and gave an order to 9 of 22 that really have none. Its competing phases and elements may have used any of our builds. Put on one zero, their energies agreed within 0.13 meV per atom in nine of ten, but about one magnetic run in fifty ended in another state."}, "notes": ["The moments are spins alone, and a site's is that within a sphere whose radius is about 0.4 of its atom's shortest bond. That holds only a third to three quarters of a 4d or 5d ion's spin.", "A label such as F2 counts that element's sites, in the structure's order."], "caution": "Some of these results are doubtful; see the notes after them.", "values": {"magnetic_order": "ferrimagnetic", "kind_of_order_is_decided_in_this_method": true, "net_moment_μB_per_formula_unit": 0.33, "magnetisation_T": 0.04, "site_moments_μB": {"Ru": {"from": -0.61, "to": 0.63}, "O": [0.18, -0.18], "F2": [0.03, -0.03]}, "list_of_orders": [{"order": "the ground state's order (spins opposed in none of the Ru–Ru pairs at 3.68 Å, none at 3.76 Å and all at 5.31 Å)", "energy_meV_per_magnetic_atom": -29}, {"order": "spins opposed in none of the Ru–Ru pairs at 3.40 Å, 1/4 at 3.68 Å, half at 3.76 Å and half at 5.31 Å", "energy_meV_per_magnetic_atom": -21}, {"order": "parallel spins", "energy_meV_per_magnetic_atom": -17.1}, {"order": "parallel spins (0.2 to 0.6 μB on only 5/6 of the Ru)", "energy_meV_per_magnetic_atom": -13.9}, {"order": "parallel spins (0.3 μB on Ru)", "energy_meV_per_magnetic_atom": 0}, {"order": "spins opposed in all of the Ru–Ru pairs at 3.40 Å, 1/3 at 3.68 Å, none at 3.76 Å and none at 5.31 Å", "energy_meV_per_magnetic_atom": 38}]}, "structure": {"cell": {"a": 4.938, "c": 13.73}, "sites": [["Ru", "6c", 0.0181, 0.3255, 0.921], ["O", "3a", 0.9439, 0, "1/3"], ["F", "3b", 0.6938, 0, "5/6"], ["F", "6c", 0.0025, 0.6522, 0.4976], ["F", "6c", 0.3091, 0.6524, 0.3307]], "relaxed_in": "r²SCAN", "starting_structure": "a guess, made by putting other elements into another crystal's structure, and relaxing or resizing it with learned potentials"}, "ground_state": {"method": "r²SCAN", "program": "dft", "energy_above_hull_meV_per_atom": 0}, "notes_on_the_results": {"notes": ["By their coarse meshes of k-points, the list's energies can be several meV off.", "Spins are parallel out to 4.94 Å, and opposed in all of the Ru–Ru pairs at 5.32 Å and in all at 5.37 Å.", "This is the lowest state found from 19 collinear starts. The list's distances and energies, per magnetic atom, are from rougher runs with fewer k-points, on the structure to which parallel spins first relaxed. With the two compared states relaxed and with the full k-points, this state lies 9.3 meV per magnetic atom below parallel spins. The list leaves out further states, from −12.7 up. In the list, the state at +38 is a metal. The atoms that count as magnetic here are half of the Ru.", "Parallel spins gain 6.1 meV per magnetic atom when they are relaxed from the opposed order's symmetrised structure, with the net moment held at 3 μB in the primitive cell, instead of the 1.0 that they had reached freely. The comparison of the orders is with that state.", "In its magnetic order, a distortion shifts atoms by up to 0.02 Å, which is averaged out in the structure that is given.", "Without a U, the gap in r²SCAN of a compound with moments on an open d shell can be several times too narrow.", "The ground state leaves out spin–orbit coupling, which is strong on Ru, and can change or remove the moments, and with them the order and any gap."]}}